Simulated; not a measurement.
{"formula": "SrTiGeO5", "space_group": "C2/c", "property": "phonon spectrum", "method": {"name": "harmonic phonons by finite displacements in r²SCAN", "program": "Our DFT code for the forces and phonopy 4.13 for the interpolation, with our own scripts for the force constants and sums", "known_error": "In our tests of r²SCAN, 11 of 136 crystals with a measured structure had an imaginary mode, and in 7 crystals whose lowest mode was at 20i to 73i cm⁻¹, VASP's lay within 9 cm⁻¹ of it."}, "notes": ["The force constants are from frozen waves at 6 distinct wavevectors, on a superlattice that is at least 11 Å across.", "The LO–TO splitting is from Born charges and ε∞ found by perturbation theory in our DFT code with r²SCAN.", "The zone's boundary is listed only where a wave doubles the cell.", "The dispersion's lines are in the reciprocal axes of the conventional cell, and run from Γ up to the wave that doubles the primitive cell. A point with * is interpolated, which is least sure for the lowest branches, and can make a real mode imaginary. At ζ = 0 the longitudinal modes have their shift for that direction.", "A negative frequency is an imaginary one.", "Wavevectors q are in the reciprocal axes of the conventional cell. After ≡ comes the shortest equivalent one.", "The remaining notes are on the crystal's structure and ground state.", "In a wide-gap oxide of Ti, V, Nb, Ta, Mo or W, the gap in r²SCAN is typically 0 to 15% below the measured edge of absorption, by our tests."], "caution": "Some of these results are doubtful; see the notes after them.", "values": {"has_imaginary_modes": true, "most_imaginary_frequency_cm-1": -105, "most_imaginary_at": "Γ", "highest_frequency_cm-1": 873, "optical_frequencies_at_gamma_cm-1": [-105, 70, 91, 107, 137, 159, 160, 161, 182, 208, 211, 212, 227, 243, 252, 258, 263, 274, 288, 294, 319, 325, 327, 340, 350, 382, 386, 403, 413, 424, 434, 436, 459, 459, 485, 560, 664, 667, 689, 697, 716, 720, 792, 814, 867], "frequencies_at_zone_boundary_cm-1": {"q = (1/2, 1/2, 0)": [-98, 60, 82, 85, 113, 126, 127, 131, 158, 164, 168, 171, 184, 211, 222, 225, 232, 247, 259, 266, 268, 279, 297, 311, 322, 341, 343, 368, 369, 409, 411, 419, 427, 442, 458, 466, 478, 485, 577, 670, 686, 702, 708, 720, 781, 806, 816, 867], "q = (1, 0, 0) ≡ (0, 1, 0)": [-98, 56, 67, 96, 118, 129, 131, 141, 146, 162, 165, 180, 204, 223, 230, 235, 246, 247, 249, 272, 275, 283, 290, 302, 314, 347, 349, 354, 372, 392, 408, 417, 434, 434, 464, 468, 477, 494, 567, 660, 681, 711, 716, 729, 788, 798, 827, 857], "q = (1/2, 1/2, 1/2)": [55, 83, 108, 112, 121, 126, 134, 146, 154, 172, 182, 192, 199, 215, 234, 248, 250, 263, 264, 280, 284, 290, 304, 314, 326, 348, 364, 367, 377, 396, 414, 419, 428, 433, 448, 449, 502, 514, 617, 643, 678, 700, 713, 729, 781, 792, 841, 867], "q = (0, 0, 1/2)": [64, 64, 86, 86, 121, 121, 131, 131, 172, 172, 204, 204, 215, 215, 229, 229, 245, 245, 272, 272, 291, 291, 317, 317, 328, 328, 381, 381, 389, 389, 401, 401, 430, 430, 457, 457, 499, 499, 651, 651, 683, 683, 708, 708, 798, 798, 865, 865], "q = (1, 0, 1/2) ≡ (0, 1, 1/2)": [80, 80, 108, 108, 122, 122, 152, 152, 160, 160, 198, 198, 214, 214, 239, 239, 251, 251, 264, 264, 287, 287, 314, 314, 342, 342, 354, 354, 395, 395, 419, 419, 433, 433, 452, 452, 498, 498, 618, 618, 696, 696, 722, 722, 792, 792, 850, 850]}, "dispersion_cm-1": {"(ζ, 0, 0)": {"ζ = 0": [-105, 0, 0, 0, 70, 95, 107, 137, 159, 160, 161, 193, 208, 211, 212, 234, 243, 252, 263, 274, 288, 294, 319, 325, 327, 340, 350, 382, 384, 386, 403, 424, 434, 436, 449, 459, 485, 492, 560, 667, 689, 697, 713, 716, 792, 811, 814, 867], "ζ = 1/2*": [-99, 70, 77, 84, 99, 110, 144, 156, 157, 159, 160, 185, 193, 201, 210, 228, 238, 246, 254, 262, 289, 296, 301, 305, 322, 323, 347, 364, 386, 391, 406, 416, 424, 434, 446, 473, 475, 511, 565, 671, 691, 705, 707, 719, 787, 800, 816, 864], "ζ = 1": [-98, 56, 67, 96, 118, 129, 131, 141, 146, 162, 165, 180, 204, 223, 230, 235, 246, 247, 249, 272, 275, 283, 290, 302, 314, 347, 349, 354, 372, 392, 408, 417, 434, 434, 464, 468, 477, 494, 567, 660, 681, 711, 716, 729, 788, 798, 827, 857]}, "(0, ζ, 0)": {"ζ = 0": [-105, 0, 0, 0, 70, 91, 107, 137, 160, 161, 162, 182, 209, 211, 212, 227, 243, 258, 263, 274, 287, 288, 297, 319, 327, 340, 350, 372, 382, 403, 413, 424, 428, 434, 459, 459, 484, 485, 582, 664, 667, 697, 716, 720, 791, 812, 814, 867], "ζ = 1/2*": [-102, 27, 56, 81, 98, 123, 131, 138, 145, 158, 161, 181, 199, 216, 222, 225, 233, 246, 246, 280, 285, 299, 302, 312, 324, 331, 360, 362, 376, 387, 410, 426, 430, 437, 462, 468, 471, 492, 576, 661, 675, 703, 719, 721, 785, 806, 826, 863], "ζ = 1": [-98, 56, 67, 96, 118, 129, 131, 141, 146, 162, 165, 180, 204, 223, 230, 235, 246, 247, 249, 272, 275, 283, 290, 302, 314, 347, 349, 354, 372, 392, 408, 417, 434, 434, 464, 468, 477, 494, 567, 660, 681, 711, 716, 729, 788, 798, 827, 857]}, "(0, 0, ζ)": {"ζ = 0": [0, 0, 0, 70, 90, 107, 137, 151, 159, 160, 182, 187, 208, 211, 212, 229, 243, 252, 263, 272, 288, 294, 316, 325, 327, 328, 340, 382, 386, 403, 404, 424, 434, 436, 444, 459, 485, 560, 638, 667, 674, 689, 697, 716, 792, 814, 838, 867], "ζ = 1/4*": [34, 50, 76, 81, 100, 114, 127, 145, 168, 169, 192, 200, 209, 215, 227, 232, 239, 251, 252, 277, 283, 295, 314, 320, 329, 332, 355, 382, 382, 394, 399, 431, 432, 432, 441, 462, 490, 534, 642, 660, 677, 688, 701, 713, 794, 806, 850, 869], "ζ = 1/2": [64, 64, 86, 86, 121, 121, 131, 131, 172, 172, 204, 204, 215, 215, 229, 229, 245, 245, 272, 272, 291, 291, 317, 317, 328, 328, 381, 381, 389, 389, 401, 401, 430, 430, 457, 457, 499, 499, 651, 651, 683, 683, 708, 708, 798, 798, 865, 865]}}, "density_of_states": {"bin_width_cm-1": 50, "percent_of_modes": [1, 6, 10, 9, 11, 10, 9, 8, 9, 5, 2, 1, 1, 5, 5, 3, 3, 2], "percent_imaginary": 0.4}, "mean_frequency_cm-1": null, "zero_point_energy_meV_per_atom": null, "vibrational_entropy_J_per_K_mol_atoms": null, "isochoric_heat_capacity_J_per_K_mol_atoms": null}, "structure": {"cell": {"a": 6.797, "b": 9.082, "c": 7.203, "beta": 113.32}, "sites": [["Sr", "4e", 0, 0.329, 0.25], ["Ti", "4a", 0, 0, 0], ["Ge", "4e", 0, 0.6863, 0.25], ["O", "4e", 0, 0.0583, 0.25], ["O", "8f", 0.0982, 0.2051, 0.6036], ["O", "8f", 0.1943, 0.433, 0.9165]], "relaxed_in": "r²SCAN", "starting_structure": "a guess, made by putting other elements into a known structure and scaling its cell"}, "ground_state": {"method": "r²SCAN", "program": "our DFT code", "energy_above_hull_meV_per_atom": 0, "magnetic_order": "none"}, "notes_on_the_results": {"notes": ["There are imaginary modes at 3 of the 6 wavevectors that were calculated. The lowest calculated mode is 105i cm⁻¹ at Γ. It has 77% of its kinetic energy on Ti and 18% on O, and moves the atoms mostly along c. Ti moves furthest. So the crystal would distort at 0 K, unless zero-point motion prevents it. Heat can make such a structure stable, which harmonic phonons can't show.", "The optical frequencies at Γ are without the shift of the longitudinal modes, which takes none above the highest.", "The sums over the modes don't count as values, since they need every mode to be real. With every imaginary mode, which is 0.4% of all, taken as a real one of the same size, the sums over the zone give a mean frequency of 369 cm⁻¹, a zero-point energy of 68.7 meV per atom, and at 298 K an entropy of 19.3 and a heat capacity of 18.8 J/(K·mol of atoms). The lowest gap in the spectrum runs from 734 to 780 cm⁻¹."]}, "run_times": {"this_property": ["Our DFT code, r²SCAN single point (16 atoms, 96 k-points): 23 s on 4 vCPUs (AMD EPYC).", "Our DFT code, r²SCAN single point, 122 runs: from 7 s (16 atoms, 96 k-points) to 27 s (32 atoms, 48 k-points) on 16 vCPUs (AMD EPYC), summing to 36 min.", "Our DFT code, r²SCAN DFPT permittivity and Born charges with their ground state (16 atoms, 48 k-points, further k-points of its own for the field's response): 10 s on 16 vCPUs (AMD EPYC).", "phonopy, phonon spectrum and thermal properties from given force constants (16 atoms): 17 s on 4 vCPUs (Intel Xeon).", "phonopy, phonon density of states from given force constants (16 atoms): 6 s on 4 vCPUs (Intel Xeon).", "phonopy, phonon dispersion from given force constants (16 atoms): 1 s on 4 vCPUs (Intel Xeon).", "Together these used 9.7 vCPU-hours."]}}